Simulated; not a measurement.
{"property": "nucleation of a metal on a surface: a small cluster, flat against heaped", "metal": "Re", "atoms": 3, "substrate": "Ir(111)", "series": ["Re clusters on Ir(111), by the number of atoms", "Clusters of 3 atoms on Ir(111), by the metal", "Clusters of 3 Re atoms, by the substrate"], "slab": "The slab was cut from the bulk crystal, and its lowest 32 atoms are held. Its cell has 64 atoms.", "method": "Plane-wave PAW DFT, with a dipole correction, a 3×3 k-mesh and 0.15 eV of Gaussian smearing, from which the energies are extrapolated to none. r²SCAN+rVV10 (cutoff 570 eV) chose the structures. RPBE (420 eV) and PBEsol (420 eV) relaxed those again wherever they give a value, with no wider search. Each of these has its own lattice constant. In the DFT code each final energy had a search for lower electronic states with collinear spins, which doesn't try every magnetic order. There is no spin–orbit, zero-point or thermal term, and no vibrations were calculated. The free atom is in each method's lowest state, which needn't be the real atom's.", "search": "The learned potentials PET-MAD-S v1.6.0 and PET-OMat-S v1.0.0 (with D3) relaxed 200 random, grown and altered starts, and any that split or came within 4.3 Å of its periodic image was dropped. r²SCAN+rVV10 at 450 eV on a 2×2 k-mesh shifted off Γ began to relax 6 of their low structures, and went on with 2, of which 2 had the full settings. A potential also chose some of the relaxations' steps, but every structure here ends on DFT's own forces (at most 0.06 eV/Å, or 0.08 in the other relaxed methods).", "definitions": "A cluster is heaped if an atom sits on top of others, or stands over 1.2 Å above one and clearly further from the slab, so an upright one counts. Any other is called flat, and can be tilted, puckered or even three-dimensional. Either may be a saddle. One under which a bond of the slab has parted counts apart, as reacted. Reactions, alloying and defects weren't searched for. But for their difference, the energies are of the lower of flat and heaped, and a positive binding is a gain.", "known_errors": "This method missed our own marks against measurements. In r²SCAN+rVV10, dimers' binding on metals had a median error of 47% (0.09 eV; always guessing the measured median gives 34%), too strong in 6 of 14, with the right sign in 10 of 11 changes over 0.1 eV. Lone atoms' binding, nearly all on metals, had a median error of 26% (0.53 eV; always guessing the measured median gives 15%), too strong in 21 of 26, with the right sign in 48 of 62 changes over 0.1 eV. Whether the flat cluster of six is the lower gave the observed wetting in 50 of 59 pairs, and wrongly said 'wets' in 9 and 'does not wet' in 0, while guessing that metals alone are wetted gets 50. No nitride, silica or passivated face was among these. A search of twice the effort from another seed, on 25 random pairs of this sort, ended over 0.1 eV lower for 8 of 129 structures and as much higher for 1 (by at most 1.2 eV, or 11% of that one's binding against free atoms). It found 6 forms that the first hadn't, and missed 3. With a denser mesh (and a metal one layer thicker) or a wider sheet, the binding per atom of 12 clusters of four against free atoms moved by at most 0.09 eV (2%). Heaped less flat moved by at most 0.11 eV (10% of its mean size), but for one case whose new search missed the lowest heap, by 2.0 eV.", "energies_eV": {"heaped less flat, for the whole cluster (positive if flat is lower)": {"r²SCAN+rVV10": 2.3, "RPBE": 1.85, "PBEsol": 2.38}, "binding per atom, against lone adatoms": {"r²SCAN+rVV10": 0.78, "RPBE": 0.67, "PBEsol": 0.8}, "binding of the last atom, against a lone adatom": {"r²SCAN+rVV10": 1.65, "RPBE": 1.42, "PBEsol": 1.67}, "energy per atom over the bulk metal": {"r²SCAN+rVV10": 1.63, "RPBE": 1.49, "PBEsol": 1.67}, "binding per atom, against free atoms": {"r²SCAN+rVV10": 6.33, "RPBE": 5.55, "PBEsol": 7.11}}, "agreement_on_the_sign": {"heaped less flat, for the whole cluster (positive if flat is lower)": "all 3 methods agree", "binding per atom, against lone adatoms": "all 3 methods agree"}, "structures_in_r²SCAN+rVV10": {"surface_cell_ang": [[10.84, 0.0], [5.42, 9.39]], "flat": {"shape": "planar", "raised_atoms": 0, "distances_between_neighbours_ang": [2.44, 2.44, 2.44], "each_atom's_nearest_in_the_slab_ang": ["Ir 2.50, Ir 2.50, Ir 2.62", "Ir 2.50, Ir 2.50, Ir 2.63", "Ir 2.50, Ir 2.50, Ir 2.63"], "heights_over_the_clean_slab's_highest_atom_but_H_ang": [2.03, 2.03, 2.03], "largest_move_of_a_slab_atom_but_H_ang": 0.12, "bader_charge_e": 1.05, "atoms'_Hirshfeld_moments_muB": [-0.6, 0.6, 0.6], "moment_of_the_cell_muB": 0.6, "work_function_eV": 4.57, "binding_within_the_cluster_lifted_off_and_frozen_eV": 5.98, "binding_of_that_frozen_cluster_to_the_slab_eV": 13.0, "distance_to_its_periodic_image_ang": 8.4, "atoms_from_its_middle_ang": ["Re 0.00 -1.41 0.00", "Re 1.22 0.70 0.00", "Re -1.22 0.70 0.00"], "nearest_slab_atoms_ang": ["Ir 0.00 1.66 -1.96", "Ir 1.44 -0.83 -1.96", "Ir -1.44 -0.83 -1.96", "Ir 0.00 -3.19 -1.93", "Ir 2.76 1.59 -1.93", "Ir -2.76 1.59 -1.93"]}, "heaped": {"shape": "planar", "raised_atoms": 1, "distances_between_neighbours_ang": [2.33, 2.33, 2.53], "each_atom's_nearest_in_the_slab_ang": ["Ir 2.40, Ir 2.51, Ir 2.56", "Ir 2.40, Ir 2.50, Ir 2.56", "Ir 4.02"], "heights_over_the_clean_slab's_highest_atom_but_H_ang": [1.92, 1.92, 3.88], "largest_move_of_a_slab_atom_but_H_ang": 0.16, "bader_charge_e": 0.92, "atoms'_Hirshfeld_moments_muB": [-0.3, -0.3, 1.3], "moment_of_the_cell_muB": 0.4, "work_function_eV": 4.37, "binding_within_the_cluster_lifted_off_and_frozen_eV": 6.24, "binding_of_that_frozen_cluster_to_the_slab_eV": 10.43, "distance_to_its_periodic_image_ang": 8.3, "atoms_from_its_middle_ang": ["Re 0.67 1.07 -0.65", "Re -0.60 -1.12 -0.65", "Re -0.07 0.04 1.31"], "nearest_slab_atoms_ang": ["Ir -1.99 -0.44 -2.48", "Ir -0.62 1.93 -2.48", "Ir 0.96 -0.56 -2.53", "Ir 2.29 1.89 -2.47", "Ir -0.50 -2.93 -2.46"]}}, "lone_adatom": {"binding_against_the_free_atom_eV": {"r²SCAN+rVV10": 5.55, "RPBE": 4.88, "PBEsol": 6.31}, "in_r²SCAN+rVV10": {"each_atom's_nearest_in_the_slab_ang": ["Ir 2.33, Ir 2.33, Ir 2.33"], "heights_over_the_clean_slab's_highest_atom_but_H_ang": [1.69], "largest_move_of_a_slab_atom_but_H_ang": 0.19, "bader_charge_e": 0.48, "atoms'_Hirshfeld_moments_muB": [0.0], "moment_of_the_cell_muB": 0.0, "work_function_eV": 4.76}}, "free_atom's_unpaired_electrons": {"r²SCAN+rVV10": 5.0, "RPBE": 5.0, "PBEsol": 5.0}, "bulk_metal_cohesive_energy_eV": {"r²SCAN+rVV10": 7.96, "RPBE": 7.04, "PBEsol": 8.79}, "clean_slab_in_r²SCAN+rVV10": {"work_function_eV": 5.57}, "other_runs": "Those of the lone adatom, the clean slab and the other references are in this pair's record of two atoms, and each smaller cluster's in its own.", "run_times": ["search for a cluster's structures on the learned potential PET-MAD-S v1.6.0 (67 atoms): 289 s on 8 vCPUs (AMD EPYC).", "search for a cluster's structures on the learned potential PET-OMat-S v1.0.0 (67 atoms): 133 s on 8 vCPUs (AMD EPYC).", "r²SCAN+rVV10 points of a first look at a cluster (first steps chosen on PET-MAD-S v1.6.0, corrected to them), in the DFT code, 4 runs (67 atoms): 21 to 28 s each on one H100.", "r²SCAN+rVV10 points of a first look at a cluster (first steps chosen on PET-OMat-S v1.0.0, corrected to them), in the DFT code, 2 runs (67 atoms): 18 to 19 s each on one H100.", "r²SCAN+rVV10 points that relax a cluster, with the search for lower states (first steps chosen on PET-MAD-S v1.6.0, corrected to them), in the DFT code, 2 runs (67 atoms): 59 to 141 s each on one H100.", "RPBE points that relax a cluster, with the search for lower states (first steps chosen on PET-MAD-S v1.6.0, corrected to them), in the DFT code, 2 runs (67 atoms): 32 to 34 s each on one H100.", "PBEsol points that relax a cluster, with the search for lower states (first steps chosen on PET-MAD-S v1.6.0, corrected to them), in the DFT code, 2 runs (67 atoms): 30 to 40 s each on one H100.", "r²SCAN+rVV10 single points of a cluster lifted off its slab, with the search for lower states, in the DFT code, 2 runs (3 atoms): 17 s each on one H100."]}